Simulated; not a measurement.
{"series": "Thermal ALD from Cu(P(CH3)3)Cp and AlI3 and then H2", "what_changes": "the film or its face", "about": "These values are gathered from the members' own records, and the series may have further members that aren't given here. A pair of members is compared in the methods that have both. The methods disagree on it if two put it in opposite orders, each by more than any stated margin, and it's otherwise too close to tell if one is within that margin. Signs are counted likewise. A percentage is null where the mean size is within the margin. Agreement between methods doesn't show that they're right.", "quantities": [{"quantity": "the lowest temperature at which one dose of the precursor by itself leaves a C atom a nm² in broken ligands, in K", "methods_and_checks": ["Our own mean-field simulations of thermal ALD on one face of the film, every 25 °C from 50 to 650 °C, with rate constants from plane-wave DFT: rev-vdW-DF2's structures and vibrations, and each functional's single points. Doses are 10 Pa of the precursor for 2 s and 100 Pa of each co-reactant for 10 s. optB88-vdW is close kin to rev-vdW-DF2, and RPBE has no dispersion, which can give a molecule a false barrier to landing. The model has only the film's own surface and buries free carbon only where a quantity says so, so it can miss the decomposition that ends a real window. It assumes that by-products never return, so that an uphill cycle can run, that a dose of Si or B limits itself, and that just one layer of a compound film can react in a cycle, and mixes freely. It also assumes that H and a co-reactant's own species don't crowd the precursor's, though in DFT's layers they do. Many windows rest on that, so a note gives rev-vdW-DF2's value with shared crowding where it differs. Each cycle has its own list of steps, whose choice can change a carbon-bearing precursor's growth hundreds of times, and decide whether there is any. A full layer can jam, since a step's products need their whole size in it, which can give a false lack of growth. Growth can be very sensitive to those sizes: making one residue 7% smaller cut one cycle's a hundredfold, and giving fragments that differ only in H their own sizes, in place of one, moved some onsets by over 200 K, in several functionals alike. Growth counts as the film's where it's near its composition, the precursor doesn't go on depositing with its residues, and no one foreign solid stays favoured, with over one atom a nm² of its foreign elements on the face, through all the doses (in unlimited growth, the precursor's) of the last cycle, or of most of the last ones where they swing. One usually is after some dose, so a real film may be impure. Growth doesn't count as self-limited where a longer dose of the precursor, or of a co-reactant with Al or Zn, was found to raise the deposit steeply, to several layers. All four functionals put every checked deposition from a halide, a carbonyl or RuO4 too far uphill, by about half of its enthalpy's mean size, so a lack of growth, or etching, may be false even where they agree. This model missed our pass mark against published processes (70% of each outcome right, and temperatures within 50 K, better than guessing their median and 75% in order). So did an earlier version, whose cases guided its changes. It ran at its own doses, on flat faces, and is fitted to no case, but wasn't built blind to any. Growth counted, self-limited or not, at any temperature that the paper tried, unless one foreign solid stayed favoured. The figures are rev-vdW-DF2's. Its new cases are too few for a pass. Of 6 processes that grew the metal, it grew it in 3, but all of those are just old cases with one more dose. In 6 that grew an oxide or a nitride, it grew no metal, but nothing else either. For 7 precursors, its temperatures of decomposition were a mean 219 K from the published ones (42% of the absolute temperature; +162 K with its sign), or 120 K (23%; +40 K) if their carbon can become graphite, against 85 K for guessing their median. Many of the published ones are only upper bounds, and one is disputed. On the old cases, which are no test of the changes, it grew the metal in 19 of the 24 that did (RPBE in 4, and rev-vdW-DF2 in 2 if every adsorbate crowds every other), and wrongly in 3 of the 11 that didn't. It was off by 78 K (16%; +58 K) in 18 lowest reported temperatures of growth, against 47 K for guessing, and by 267 K (50%; +255 K) in 8 of decomposition, or 126 K (24%; +37 K) with graphite, against 86 K. Temperatures outside 50 to 650 °C count as those ends, and without graphite 9 of the 15 precursors didn't decompose below 650 °C. Most of the processes that grew the metal burn the ligands of Ru, Rh or Ir, and none confirms the model's growth from a chloride, or of a silicide or an aluminide. The model also missed our pass mark on published processes for Co, Cu, Ni, Pt, W and four nitrides, with no silicide or aluminide among them. They were listed beforehand, but the model was then changed after runs on closely related cycles, and a few weren't calculated. In rev-vdW-DF2 it grew the metal in 13 of 15 that did (7 if every adsorbate crowds every other, and 4 in RPBE), though two of those were only a Cu precursor's own decomposition. The count stayed at 13 until more of nitrogen's steps were added, which made it 14, but that came after these results had been seen, so the gain is no test. It grew the metal in just 2 of 12 more that had been set aside as poorer tests. It grew a conducting nitride in 2 of 10 that did, and only from 450 °C. Of 28 that gave an oxide, another nitride or nothing, it wrongly grew the conductor in 11 (4 with that crowding), and nothing in 14. With O₂ or O₃ as the only co-reactant, all 12 processes of Co, Cu, Ni and W really gave oxides, but it gave the metal in 7. It was off by a mean 122 K (23% of the absolute temperature; +89 K with its sign) in 11 lowest reported temperatures of growth, most of all on the nitrides, against 79 K for guessing their median. In 11 temperatures of decomposition, many only bounds and none on Cu or Ni, it was off by 264 K (51%; +264 K), or 135 K (26%; +84 K) with graphite, against 66 K. Those figures count as 650 °C the 2 that didn't grow below that, and the 7 that didn't decompose (1 with graphite)."], "members": [{"member": "η₂-CuAl(001)", "note": "With shared crowding, 498 K. As the precursor lands, a ligand already lets go of much of its hold on the metal, so its binding includes that, and its first barriers aren't those of the whole molecule. Whether a search finds such a form is partly chance, and can make similar precursors' binding differ by over 2 eV. The precursor's carbon has no sink in the model's main runs, so any that stays shuts the face, and limits the growth by assumption. A lack of deposition by the precursor alone, or a window's upper end, is therefore no sign that it's stable. In the other limit, if its carbon can also become graphite with no barrier, which may be too easy, the precursor alone first goes on depositing at 475 °C in rev-vdW-DF2. Only bare C atoms and chains become graphite, so any other fragments can jam the face, and delay that by over 100 K.", "rev-vdW-DF2": 448.0, "r²SCAN+rVV10": 473.0, "optB88-vdW": 448.0, "RPBE": 448.0}, {"member": "θ-CuAl₂(001)", "note": "As the precursor lands, a ligand already lets go of much of its hold on the metal, so its binding includes that, and its first barriers aren't those of the whole molecule. Whether a search finds such a form is partly chance, and can make similar precursors' binding differ by over 2 eV. The precursor's carbon has no sink in the model's main runs, so any that stays shuts the face, and limits the growth by assumption. A lack of deposition by the precursor alone, or a window's upper end, is therefore no sign that it's stable. In the other limit, if its carbon can also become graphite with no barrier, which may be too easy, the precursor alone first goes on depositing at 325 °C in rev-vdW-DF2. Only bare C atoms and chains become graphite, so any other fragments can jam the face, and delay that by over 100 K. Near or below the simulated amounts of Cu*, DFT's layers rebuild the face or react, so their saturation is unsure, and a real face may go on reacting.", "rev-vdW-DF2": 448.0, "r²SCAN+rVV10": 398.0, "optB88-vdW": 448.0, "RPBE": 523.0}, {"member": "θ-CuAl₂(101)", "note": "As the precursor lands, a ligand already lets go of much of its hold on the metal, so its binding includes that, and its first barriers aren't those of the whole molecule. Whether a search finds such a form is partly chance, and can make similar precursors' binding differ by over 2 eV. The precursor's carbon has no sink in the model's main runs, so any that stays shuts the face, and limits the growth by assumption. A lack of deposition by the precursor alone, or a window's upper end, is therefore no sign that it's stable. In the other limit, if its carbon can also become graphite with no barrier, which may be too easy, the precursor alone first goes on depositing at 350 °C in rev-vdW-DF2. Only bare C atoms and chains become graphite, so any other fragments can jam the face, and delay that by over 100 K. Near or below the simulated amounts of Cu*, DFT's layers rebuild the face or react, so their saturation is unsure, and a real face may go on reacting.", "rev-vdW-DF2": 448.0, "r²SCAN+rVV10": 448.0, "optB88-vdW": 473.0, "RPBE": 448.0}], "agreement": {"margin": 25.0, "all methods but RPBE": {"on_each_member's_sign": {"agree": 3, "disagree": 0}, "on_each_pair's_order": {"agree": 0, "disagree": 0, "too_close_to_tell": 3}}, "all methods": {"on_each_member's_sign": {"agree": 3, "disagree": 0}, "on_each_pair's_order": {"agree": 0, "disagree": 2, "too_close_to_tell": 1}}, "r²SCAN+rVV10 against rev-vdW-DF2": {"on_each_member's_sign": {"agree": 3, "disagree": 0}, "on_each_pair's_order": {"agree": 0, "disagree": 0, "too_close_to_tell": 3}, "mean_difference": -8.33, "mean_absolute_difference_as_percent_of_the_mean_size": 5.6, "mean_absolute_difference_in_changes_between_members_as_percent_of_their_mean_size": null}, "optB88-vdW against rev-vdW-DF2": {"on_each_member's_sign": {"agree": 3, "disagree": 0}, "on_each_pair's_order": {"agree": 0, "disagree": 0, "too_close_to_tell": 3}, "mean_difference": 8.33, "mean_absolute_difference_as_percent_of_the_mean_size": 1.9, "mean_absolute_difference_in_changes_between_members_as_percent_of_their_mean_size": null}, "RPBE against rev-vdW-DF2": {"on_each_member's_sign": {"agree": 3, "disagree": 0}, "on_each_pair's_order": {"agree": 0, "disagree": 0, "too_close_to_tell": 3}, "mean_difference": 25.0, "mean_absolute_difference_as_percent_of_the_mean_size": 5.6, "mean_absolute_difference_in_changes_between_members_as_percent_of_their_mean_size": null}}}, {"quantity": "the lowest temperature at which the precursor by itself goes on depositing if its carbon can also become graphite with no barrier, in K", "methods_and_checks": ["Our own mean-field simulations of thermal ALD on one face of the film, every 25 °C from 50 to 650 °C, with rate constants from plane-wave DFT: rev-vdW-DF2's structures and vibrations, and each functional's single points. Doses are 10 Pa of the precursor for 2 s and 100 Pa of each co-reactant for 10 s. optB88-vdW is close kin to rev-vdW-DF2, and RPBE has no dispersion, which can give a molecule a false barrier to landing. The model has only the film's own surface and buries free carbon only where a quantity says so, so it can miss the decomposition that ends a real window. It assumes that by-products never return, so that an uphill cycle can run, that a dose of Si or B limits itself, and that just one layer of a compound film can react in a cycle, and mixes freely. It also assumes that H and a co-reactant's own species don't crowd the precursor's, though in DFT's layers they do. Many windows rest on that, so a note gives rev-vdW-DF2's value with shared crowding where it differs. Each cycle has its own list of steps, whose choice can change a carbon-bearing precursor's growth hundreds of times, and decide whether there is any. A full layer can jam, since a step's products need their whole size in it, which can give a false lack of growth. Growth can be very sensitive to those sizes: making one residue 7% smaller cut one cycle's a hundredfold, and giving fragments that differ only in H their own sizes, in place of one, moved some onsets by over 200 K, in several functionals alike. Growth counts as the film's where it's near its composition, the precursor doesn't go on depositing with its residues, and no one foreign solid stays favoured, with over one atom a nm² of its foreign elements on the face, through all the doses (in unlimited growth, the precursor's) of the last cycle, or of most of the last ones where they swing. One usually is after some dose, so a real film may be impure. Growth doesn't count as self-limited where a longer dose of the precursor, or of a co-reactant with Al or Zn, was found to raise the deposit steeply, to several layers. All four functionals put every checked deposition from a halide, a carbonyl or RuO4 too far uphill, by about half of its enthalpy's mean size, so a lack of growth, or etching, may be false even where they agree. This model missed our pass mark against published processes (70% of each outcome right, and temperatures within 50 K, better than guessing their median and 75% in order). So did an earlier version, whose cases guided its changes. It ran at its own doses, on flat faces, and is fitted to no case, but wasn't built blind to any. Growth counted, self-limited or not, at any temperature that the paper tried, unless one foreign solid stayed favoured. The figures are rev-vdW-DF2's. Its new cases are too few for a pass. Of 6 processes that grew the metal, it grew it in 3, but all of those are just old cases with one more dose. In 6 that grew an oxide or a nitride, it grew no metal, but nothing else either. For 7 precursors, its temperatures of decomposition were a mean 219 K from the published ones (42% of the absolute temperature; +162 K with its sign), or 120 K (23%; +40 K) if their carbon can become graphite, against 85 K for guessing their median. Many of the published ones are only upper bounds, and one is disputed. On the old cases, which are no test of the changes, it grew the metal in 19 of the 24 that did (RPBE in 4, and rev-vdW-DF2 in 2 if every adsorbate crowds every other), and wrongly in 3 of the 11 that didn't. It was off by 78 K (16%; +58 K) in 18 lowest reported temperatures of growth, against 47 K for guessing, and by 267 K (50%; +255 K) in 8 of decomposition, or 126 K (24%; +37 K) with graphite, against 86 K. Temperatures outside 50 to 650 °C count as those ends, and without graphite 9 of the 15 precursors didn't decompose below 650 °C. Most of the processes that grew the metal burn the ligands of Ru, Rh or Ir, and none confirms the model's growth from a chloride, or of a silicide or an aluminide. The model also missed our pass mark on published processes for Co, Cu, Ni, Pt, W and four nitrides, with no silicide or aluminide among them. They were listed beforehand, but the model was then changed after runs on closely related cycles, and a few weren't calculated. In rev-vdW-DF2 it grew the metal in 13 of 15 that did (7 if every adsorbate crowds every other, and 4 in RPBE), though two of those were only a Cu precursor's own decomposition. The count stayed at 13 until more of nitrogen's steps were added, which made it 14, but that came after these results had been seen, so the gain is no test. It grew the metal in just 2 of 12 more that had been set aside as poorer tests. It grew a conducting nitride in 2 of 10 that did, and only from 450 °C. Of 28 that gave an oxide, another nitride or nothing, it wrongly grew the conductor in 11 (4 with that crowding), and nothing in 14. With O₂ or O₃ as the only co-reactant, all 12 processes of Co, Cu, Ni and W really gave oxides, but it gave the metal in 7. It was off by a mean 122 K (23% of the absolute temperature; +89 K with its sign) in 11 lowest reported temperatures of growth, most of all on the nitrides, against 79 K for guessing their median. In 11 temperatures of decomposition, many only bounds and none on Cu or Ni, it was off by 264 K (51%; +264 K), or 135 K (26%; +84 K) with graphite, against 66 K. Those figures count as 650 °C the 2 that didn't grow below that, and the 7 that didn't decompose (1 with graphite)."], "members": [{"member": "η₂-CuAl(001)", "note": "With shared crowding, 773 K. As the precursor lands, a ligand already lets go of much of its hold on the metal, so its binding includes that, and its first barriers aren't those of the whole molecule. Whether a search finds such a form is partly chance, and can make similar precursors' binding differ by over 2 eV. The precursor's carbon has no sink in the model's main runs, so any that stays shuts the face, and limits the growth by assumption. A lack of deposition by the precursor alone, or a window's upper end, is therefore no sign that it's stable. In the other limit, if its carbon can also become graphite with no barrier, which may be too easy, the precursor alone first goes on depositing at 475 °C in rev-vdW-DF2. Only bare C atoms and chains become graphite, so any other fragments can jam the face, and delay that by over 100 K.", "rev-vdW-DF2": 748.0, "r²SCAN+rVV10": 773.0, "optB88-vdW": 748.0, "RPBE": 798.0}, {"member": "θ-CuAl₂(001)", "note": "With shared crowding, 573 K. As the precursor lands, a ligand already lets go of much of its hold on the metal, so its binding includes that, and its first barriers aren't those of the whole molecule. Whether a search finds such a form is partly chance, and can make similar precursors' binding differ by over 2 eV. The precursor's carbon has no sink in the model's main runs, so any that stays shuts the face, and limits the growth by assumption. A lack of deposition by the precursor alone, or a window's upper end, is therefore no sign that it's stable. In the other limit, if its carbon can also become graphite with no barrier, which may be too easy, the precursor alone first goes on depositing at 325 °C in rev-vdW-DF2. Only bare C atoms and chains become graphite, so any other fragments can jam the face, and delay that by over 100 K. Near or below the simulated amounts of Cu*, DFT's layers rebuild the face or react, so their saturation is unsure, and a real face may go on reacting.", "rev-vdW-DF2": 598.0, "r²SCAN+rVV10": 623.0, "optB88-vdW": 598.0, "RPBE": 673.0}, {"member": "θ-CuAl₂(101)", "note": "With shared crowding, 648 K. As the precursor lands, a ligand already lets go of much of its hold on the metal, so its binding includes that, and its first barriers aren't those of the whole molecule. Whether a search finds such a form is partly chance, and can make similar precursors' binding differ by over 2 eV. The precursor's carbon has no sink in the model's main runs, so any that stays shuts the face, and limits the growth by assumption. A lack of deposition by the precursor alone, or a window's upper end, is therefore no sign that it's stable. In the other limit, if its carbon can also become graphite with no barrier, which may be too easy, the precursor alone first goes on depositing at 350 °C in rev-vdW-DF2. Only bare C atoms and chains become graphite, so any other fragments can jam the face, and delay that by over 100 K. Near or below the simulated amounts of Cu*, DFT's layers rebuild the face or react, so their saturation is unsure, and a real face may go on reacting.", "rev-vdW-DF2": 623.0, "r²SCAN+rVV10": 673.0, "optB88-vdW": 598.0, "RPBE": 648.0}], "agreement": {"margin": 25.0, "all methods but RPBE": {"on_each_member's_sign": {"agree": 3, "disagree": 0}, "on_each_pair's_order": {"agree": 2, "disagree": 0, "too_close_to_tell": 1}}, "all methods": {"on_each_member's_sign": {"agree": 3, "disagree": 0}, "on_each_pair's_order": {"agree": 2, "disagree": 0, "too_close_to_tell": 1}}, "r²SCAN+rVV10 against rev-vdW-DF2": {"on_each_member's_sign": {"agree": 3, "disagree": 0}, "on_each_pair's_order": {"agree": 2, "disagree": 0, "too_close_to_tell": 1}, "mean_difference": 33.3, "mean_absolute_difference_as_percent_of_the_mean_size": 5.1, "mean_absolute_difference_in_changes_between_members_as_percent_of_their_mean_size": 16.7}, "optB88-vdW against rev-vdW-DF2": {"on_each_member's_sign": {"agree": 3, "disagree": 0}, "on_each_pair's_order": {"agree": 2, "disagree": 0, "too_close_to_tell": 1}, "mean_difference": -8.33, "mean_absolute_difference_as_percent_of_the_mean_size": 1.3, "mean_absolute_difference_in_changes_between_members_as_percent_of_their_mean_size": 16.7}, "RPBE against rev-vdW-DF2": {"on_each_member's_sign": {"agree": 3, "disagree": 0}, "on_each_pair's_order": {"agree": 2, "disagree": 0, "too_close_to_tell": 1}, "mean_difference": 50.0, "mean_absolute_difference_as_percent_of_the_mean_size": 7.6, "mean_absolute_difference_in_changes_between_members_as_percent_of_their_mean_size": 33.3}}}, {"quantity": "the width of the film's window of self-limited growth up to 400 °C, in K (25 for each temperature in it)", "methods_and_checks": ["Our own mean-field simulations of thermal ALD on one face of the film, every 25 °C from 50 to 650 °C, with rate constants from plane-wave DFT: rev-vdW-DF2's structures and vibrations, and each functional's single points. Doses are 10 Pa of the precursor for 2 s and 100 Pa of each co-reactant for 10 s. optB88-vdW is close kin to rev-vdW-DF2, and RPBE has no dispersion, which can give a molecule a false barrier to landing. The model has only the film's own surface and buries free carbon only where a quantity says so, so it can miss the decomposition that ends a real window. It assumes that by-products never return, so that an uphill cycle can run, that a dose of Si or B limits itself, and that just one layer of a compound film can react in a cycle, and mixes freely. It also assumes that H and a co-reactant's own species don't crowd the precursor's, though in DFT's layers they do. Many windows rest on that, so a note gives rev-vdW-DF2's value with shared crowding where it differs. Each cycle has its own list of steps, whose choice can change a carbon-bearing precursor's growth hundreds of times, and decide whether there is any. A full layer can jam, since a step's products need their whole size in it, which can give a false lack of growth. Growth can be very sensitive to those sizes: making one residue 7% smaller cut one cycle's a hundredfold, and giving fragments that differ only in H their own sizes, in place of one, moved some onsets by over 200 K, in several functionals alike. Growth counts as the film's where it's near its composition, the precursor doesn't go on depositing with its residues, and no one foreign solid stays favoured, with over one atom a nm² of its foreign elements on the face, through all the doses (in unlimited growth, the precursor's) of the last cycle, or of most of the last ones where they swing. One usually is after some dose, so a real film may be impure. Growth doesn't count as self-limited where a longer dose of the precursor, or of a co-reactant with Al or Zn, was found to raise the deposit steeply, to several layers. All four functionals put every checked deposition from a halide, a carbonyl or RuO4 too far uphill, by about half of its enthalpy's mean size, so a lack of growth, or etching, may be false even where they agree. This model missed our pass mark against published processes (70% of each outcome right, and temperatures within 50 K, better than guessing their median and 75% in order). So did an earlier version, whose cases guided its changes. It ran at its own doses, on flat faces, and is fitted to no case, but wasn't built blind to any. Growth counted, self-limited or not, at any temperature that the paper tried, unless one foreign solid stayed favoured. The figures are rev-vdW-DF2's. Its new cases are too few for a pass. Of 6 processes that grew the metal, it grew it in 3, but all of those are just old cases with one more dose. In 6 that grew an oxide or a nitride, it grew no metal, but nothing else either. For 7 precursors, its temperatures of decomposition were a mean 219 K from the published ones (42% of the absolute temperature; +162 K with its sign), or 120 K (23%; +40 K) if their carbon can become graphite, against 85 K for guessing their median. Many of the published ones are only upper bounds, and one is disputed. On the old cases, which are no test of the changes, it grew the metal in 19 of the 24 that did (RPBE in 4, and rev-vdW-DF2 in 2 if every adsorbate crowds every other), and wrongly in 3 of the 11 that didn't. It was off by 78 K (16%; +58 K) in 18 lowest reported temperatures of growth, against 47 K for guessing, and by 267 K (50%; +255 K) in 8 of decomposition, or 126 K (24%; +37 K) with graphite, against 86 K. Temperatures outside 50 to 650 °C count as those ends, and without graphite 9 of the 15 precursors didn't decompose below 650 °C. Most of the processes that grew the metal burn the ligands of Ru, Rh or Ir, and none confirms the model's growth from a chloride, or of a silicide or an aluminide. The model also missed our pass mark on published processes for Co, Cu, Ni, Pt, W and four nitrides, with no silicide or aluminide among them. They were listed beforehand, but the model was then changed after runs on closely related cycles, and a few weren't calculated. In rev-vdW-DF2 it grew the metal in 13 of 15 that did (7 if every adsorbate crowds every other, and 4 in RPBE), though two of those were only a Cu precursor's own decomposition. The count stayed at 13 until more of nitrogen's steps were added, which made it 14, but that came after these results had been seen, so the gain is no test. It grew the metal in just 2 of 12 more that had been set aside as poorer tests. It grew a conducting nitride in 2 of 10 that did, and only from 450 °C. Of 28 that gave an oxide, another nitride or nothing, it wrongly grew the conductor in 11 (4 with that crowding), and nothing in 14. With O₂ or O₃ as the only co-reactant, all 12 processes of Co, Cu, Ni and W really gave oxides, but it gave the metal in 7. It was off by a mean 122 K (23% of the absolute temperature; +89 K with its sign) in 11 lowest reported temperatures of growth, most of all on the nitrides, against 79 K for guessing their median. In 11 temperatures of decomposition, many only bounds and none on Cu or Ni, it was off by 264 K (51%; +264 K), or 135 K (26%; +84 K) with graphite, against 66 K. Those figures count as 650 °C the 2 that didn't grow below that, and the 7 that didn't decompose (1 with graphite)."], "members": [{"member": "η₂-CuAl(001)", "note": "As the precursor lands, a ligand already lets go of much of its hold on the metal, so its binding includes that, and its first barriers aren't those of the whole molecule. Whether a search finds such a form is partly chance, and can make similar precursors' binding differ by over 2 eV. The precursor's carbon has no sink in the model's main runs, so any that stays shuts the face, and limits the growth by assumption. A lack of deposition by the precursor alone, or a window's upper end, is therefore no sign that it's stable. In the other limit, if its carbon can also become graphite with no barrier, which may be too easy, the precursor alone first goes on depositing at 475 °C in rev-vdW-DF2. Only bare C atoms and chains become graphite, so any other fragments can jam the face, and delay that by over 100 K. Up to 400 °C the film is etched as CuI in only some functionals (375 to 400 °C in RPBE), so that may be their error. At 375 °C that gas's vapour pressure is about 1e-5 Pa in rev-vdW-DF2, 1e-8 Pa in r²SCAN+rVV10, 1e-5 Pa in optB88-vdW and 1e2 Pa in RPBE.", "rev-vdW-DF2": 0.0, "r²SCAN+rVV10": 0.0, "optB88-vdW": 0.0, "RPBE": 0.0}, {"member": "θ-CuAl₂(001)", "note": "As the precursor lands, a ligand already lets go of much of its hold on the metal, so its binding includes that, and its first barriers aren't those of the whole molecule. Whether a search finds such a form is partly chance, and can make similar precursors' binding differ by over 2 eV. The precursor's carbon has no sink in the model's main runs, so any that stays shuts the face, and limits the growth by assumption. A lack of deposition by the precursor alone, or a window's upper end, is therefore no sign that it's stable. In the other limit, if its carbon can also become graphite with no barrier, which may be too easy, the precursor alone first goes on depositing at 325 °C in rev-vdW-DF2. Only bare C atoms and chains become graphite, so any other fragments can jam the face, and delay that by over 100 K. Up to 400 °C the film is etched as CuI in only some functionals (350 to 400 °C in RPBE), so that may be their error. At 350 °C that gas's vapour pressure is about 1e-5 Pa in rev-vdW-DF2, 1e-9 Pa in r²SCAN+rVV10, 1e-6 Pa in optB88-vdW and 1e2 Pa in RPBE. Near or below the simulated amounts of Cu* and I*, DFT's layers rebuild the face or react, so their saturation is unsure, and a real face may go on reacting.", "rev-vdW-DF2": 0.0, "r²SCAN+rVV10": 0.0, "optB88-vdW": 0.0, "RPBE": 0.0}, {"member": "θ-CuAl₂(101)", "note": "As the precursor lands, a ligand already lets go of much of its hold on the metal, so its binding includes that, and its first barriers aren't those of the whole molecule. Whether a search finds such a form is partly chance, and can make similar precursors' binding differ by over 2 eV. The precursor's carbon has no sink in the model's main runs, so any that stays shuts the face, and limits the growth by assumption. A lack of deposition by the precursor alone, or a window's upper end, is therefore no sign that it's stable. In the other limit, if its carbon can also become graphite with no barrier, which may be too easy, the precursor alone first goes on depositing at 350 °C in rev-vdW-DF2. Only bare C atoms and chains become graphite, so any other fragments can jam the face, and delay that by over 100 K. At 50 to 100 °C in rev-vdW-DF2; 50 to 75 and 125 °C in optB88-vdW the cycles don't settle, but swing, and their mean is given. Such swings need the model's uniform layer, and may not be real. Up to 400 °C the film is etched as CuI in only some functionals (375 to 400 °C in RPBE), so that may be their error. At 375 °C that gas's vapour pressure is about 1e-5 Pa in rev-vdW-DF2, 1e-8 Pa in r²SCAN+rVV10, 1e-5 Pa in optB88-vdW and 1e2 Pa in RPBE. Near or below the simulated amounts of Cu* and I*, DFT's layers rebuild the face or react, so their saturation is unsure, and a real face may go on reacting.", "rev-vdW-DF2": 0.0, "r²SCAN+rVV10": 0.0, "optB88-vdW": 0.0, "RPBE": 0.0}], "agreement": {"margin": 25.0, "all methods but RPBE": {"on_each_member's_sign": {"agree": 0, "disagree": 0, "too_close_to_tell": 3}, "on_each_pair's_order": {"agree": 0, "disagree": 0, "too_close_to_tell": 3}}, "all methods": {"on_each_member's_sign": {"agree": 0, "disagree": 0, "too_close_to_tell": 3}, "on_each_pair's_order": {"agree": 0, "disagree": 0, "too_close_to_tell": 3}}, "r²SCAN+rVV10 against rev-vdW-DF2": {"on_each_member's_sign": {"agree": 0, "disagree": 0, "too_close_to_tell": 3}, "on_each_pair's_order": {"agree": 0, "disagree": 0, "too_close_to_tell": 3}, "mean_difference": 0.0, "mean_absolute_difference_as_percent_of_the_mean_size": null, "mean_absolute_difference_in_changes_between_members_as_percent_of_their_mean_size": null}, "optB88-vdW against rev-vdW-DF2": {"on_each_member's_sign": {"agree": 0, "disagree": 0, "too_close_to_tell": 3}, "on_each_pair's_order": {"agree": 0, "disagree": 0, "too_close_to_tell": 3}, "mean_difference": 0.0, "mean_absolute_difference_as_percent_of_the_mean_size": null, "mean_absolute_difference_in_changes_between_members_as_percent_of_their_mean_size": null}, "RPBE against rev-vdW-DF2": {"on_each_member's_sign": {"agree": 0, "disagree": 0, "too_close_to_tell": 3}, "on_each_pair's_order": {"agree": 0, "disagree": 0, "too_close_to_tell": 3}, "mean_difference": 0.0, "mean_absolute_difference_as_percent_of_the_mean_size": null, "mean_absolute_difference_in_changes_between_members_as_percent_of_their_mean_size": null}}}]}